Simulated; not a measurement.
{"series": "Thermal ALD from Ru(acac)3 and N2H4", "what_changes": "the film or its face", "about": "These values are gathered from the members' own records, and the series may have further members that aren't given here. A pair of members is compared in the methods that have both. The methods disagree on it if two put it in opposite orders, each by more than any stated margin, and it's otherwise too close to tell if one is within that margin. Signs are counted likewise. A percentage is null where the mean size is within the margin. Agreement between methods doesn't show that they're right.", "quantities": [{"quantity": "the lowest temperature at which the film grows, limited or not, in K", "methods_and_checks": ["Our own mean-field simulations of thermal ALD on one face of the film, every 25 °C from 50 to 650 °C, with rate constants from plane-wave DFT: rev-vdW-DF2's structures and vibrations, and each functional's single points. Doses are 10 Pa of the precursor for 2 s and 100 Pa of each co-reactant for 10 s. optB88-vdW is close kin to rev-vdW-DF2, and RPBE has no dispersion, which can give a molecule a false barrier to landing. The model has only the film's own surface and buries free carbon only where a quantity says so, so it can miss the decomposition that ends a real window. It assumes that by-products never return, so that an uphill cycle can run, that a dose of Si or B limits itself, and that just one layer of a compound film can react in a cycle, and mixes freely. It also assumes that H and a co-reactant's own species don't crowd the precursor's, though in DFT's layers they do. Many windows rest on that, so a note gives rev-vdW-DF2's value with shared crowding where it differs. Each cycle has its own list of steps, whose choice can change a carbon-bearing precursor's growth hundreds of times, and decide whether there is any. A full layer can jam, since a step's products need their whole size in it, which can give a false lack of growth. Growth can be very sensitive to those sizes: making one residue 7% smaller cut one cycle's a hundredfold, and giving fragments that differ only in H their own sizes, in place of one, moved some onsets by over 200 K, in several functionals alike. Growth counts as the film's where it's near its composition, the precursor doesn't go on depositing with its residues, and no one foreign solid stays favoured, with over one atom a nm² of its foreign elements on the face, through all the doses (in unlimited growth, the precursor's) of the last cycle, or of most of the last ones where they swing. One usually is after some dose, so a real film may be impure. Growth doesn't count as self-limited where a longer dose of the precursor, or of a co-reactant with Al or Zn, was found to raise the deposit steeply, to several layers. All four functionals put every checked deposition from a halide, a carbonyl or RuO4 too far uphill, by about half of its enthalpy's mean size, so a lack of growth, or etching, may be false even where they agree. This model missed our pass mark against published processes (70% of each outcome right, and temperatures within 50 K, better than guessing their median and 75% in order). So did an earlier version, whose cases guided its changes. It ran at its own doses, on flat faces, and is fitted to no case, but wasn't built blind to any. Growth counted, self-limited or not, at any temperature that the paper tried, unless one foreign solid stayed favoured. The figures are rev-vdW-DF2's. Its new cases are too few for a pass. Of 6 processes that grew the metal, it grew it in 3, but all of those are just old cases with one more dose. In 6 that grew an oxide or a nitride, it grew no metal, but nothing else either. For 7 precursors, its temperatures of decomposition were a mean 219 K from the published ones (42% of the absolute temperature; +162 K with its sign), or 120 K (23%; +40 K) if their carbon can become graphite, against 85 K for guessing their median. Many of the published ones are only upper bounds, and one is disputed. On the old cases, which are no test of the changes, it grew the metal in 19 of the 24 that did (RPBE in 4, and rev-vdW-DF2 in 2 if every adsorbate crowds every other), and wrongly in 3 of the 11 that didn't. It was off by 78 K (16%; +58 K) in 18 lowest reported temperatures of growth, against 47 K for guessing, and by 267 K (50%; +255 K) in 8 of decomposition, or 126 K (24%; +37 K) with graphite, against 86 K. Temperatures outside 50 to 650 °C count as those ends, and without graphite 9 of the 15 precursors didn't decompose below 650 °C. Most of the processes that grew the metal burn the ligands of Ru, Rh or Ir, and none confirms the model's growth from a chloride, or of a silicide or an aluminide. The model also missed our pass mark on published processes for Co, Cu, Ni, Pt, W and four nitrides, with no silicide or aluminide among them. They were listed beforehand, but the model was then changed after runs on closely related cycles, and a few weren't calculated. In rev-vdW-DF2 it grew the metal in 13 of 15 that did (7 if every adsorbate crowds every other, and 4 in RPBE), though two of those were only a Cu precursor's own decomposition. The count stayed at 13 until more of nitrogen's steps were added, which made it 14, but that came after these results had been seen, so the gain is no test. It grew the metal in just 2 of 12 more that had been set aside as poorer tests. It grew a conducting nitride in 2 of 10 that did, and only from 450 °C. Of 28 that gave an oxide, another nitride or nothing, it wrongly grew the conductor in 11 (4 with that crowding), and nothing in 14. With O₂ or O₃ as the only co-reactant, all 12 processes of Co, Cu, Ni and W really gave oxides, but it gave the metal in 7. It was off by a mean 122 K (23% of the absolute temperature; +89 K with its sign) in 11 lowest reported temperatures of growth, most of all on the nitrides, against 79 K for guessing their median. In 11 temperatures of decomposition, many only bounds and none on Cu or Ni, it was off by 264 K (51%; +264 K), or 135 K (26%; +84 K) with graphite, against 66 K. Those figures count as 650 °C the 2 that didn't grow below that, and the 7 that didn't decompose (1 with graphite)."], "members": [{"member": "Ru(0001)", "note": "None up to 923 K in RPBE. With shared crowding, 773 K. The cycles already deposit from 523 K in rev-vdW-DF2 (solid C), 573 K in r²SCAN+rVV10 (solid C) and 523 K in optB88-vdW (solid C), and only the favouring of that solid keeps this from counting. How much of it would form wasn't calculated. At 350 °C rev-vdW-DF2 favours solid C after Ru(acac)3, by 0.81 eV an atom. The model keeps such atoms on top, for another dose to remove, so a real film may be less pure, or that solid. The precursor's carbon has no sink in the model's main runs, so any that stays shuts the face, and limits the growth by assumption. A lack of deposition by the precursor alone, or a window's upper end, is therefore no sign that it's stable. In the other limit, if its carbon can also become graphite with no barrier, which may be too easy, the precursor alone first goes on depositing at 175 °C in rev-vdW-DF2. Only bare C atoms and chains become graphite, so any other fragments can jam the face, and delay that by over 100 K.", "rev-vdW-DF2": 573.0, "r²SCAN+rVV10": 623.0, "optB88-vdW": 548.0}, {"member": "Ru(10-11)", "note": "None up to 923 K in RPBE. With shared crowding, 698 K. The cycles already deposit from 548 K in rev-vdW-DF2 (solid C), 573 K in r²SCAN+rVV10 (solid C) and 573 K in optB88-vdW (solid C), and only the favouring of that solid keeps this from counting. How much of it would form wasn't calculated. At 375 °C rev-vdW-DF2 favours solid C after Ru(acac)3, by 0.62 eV an atom. The model keeps such atoms on top, for another dose to remove, so a real film may be less pure, or that solid. As the precursor lands, a ligand already lets go of much of its hold on the metal, so its binding includes that, and its first barriers aren't those of the whole molecule. Whether a search finds such a form is partly chance, and can make similar precursors' binding differ by over 2 eV. The precursor's carbon has no sink in the model's main runs, so any that stays shuts the face, and limits the growth by assumption. A lack of deposition by the precursor alone, or a window's upper end, is therefore no sign that it's stable. In the other limit, if its carbon can also become graphite with no barrier, which may be too easy, the precursor alone first goes on depositing at 175 °C in rev-vdW-DF2. Only bare C atoms and chains become graphite, so any other fragments can jam the face, and delay that by over 100 K.", "rev-vdW-DF2": 598.0, "r²SCAN+rVV10": 623.0, "optB88-vdW": 598.0}, {"member": "Ru(10-15)", "note": "With shared crowding, 748 K. At 400 °C rev-vdW-DF2 favours solid C after Ru(acac)3, by 0.40 eV an atom. The model keeps such atoms on top, for another dose to remove, so a real film may be less pure, or that solid. In the model all sites are alike, and each fragment and top has the best place that was found, so on this face every site can act as the step's edge, and the terraces have no paths of their own. As the precursor lands, a ligand already lets go of much of its hold on the metal, so its binding includes that, and its first barriers aren't those of the whole molecule. Whether a search finds such a form is partly chance, and can make similar precursors' binding differ by over 2 eV. The precursor's carbon has no sink in the model's main runs, so any that stays shuts the face, and limits the growth by assumption. A lack of deposition by the precursor alone, or a window's upper end, is therefore no sign that it's stable. In the other limit, if its carbon can also become graphite with no barrier, which may be too easy, the precursor alone first goes on depositing at 250 °C in rev-vdW-DF2. Only bare C atoms and chains become graphite, so any other fragments can jam the face, and delay that by over 100 K.", "rev-vdW-DF2": 673.0, "r²SCAN+rVV10": 698.0, "optB88-vdW": 648.0, "RPBE": 673.0}], "agreement": {"margin": 25.0, "all methods but RPBE": {"on_each_member's_sign": {"agree": 3, "disagree": 0}, "on_each_pair's_order": {"agree": 2, "disagree": 0, "too_close_to_tell": 1}}, "all methods": {"on_each_member's_sign": {"agree": 3, "disagree": 0}, "on_each_pair's_order": {"agree": 2, "disagree": 0, "too_close_to_tell": 1}}, "r²SCAN+rVV10 against rev-vdW-DF2": {"on_each_member's_sign": {"agree": 3, "disagree": 0}, "on_each_pair's_order": {"agree": 2, "disagree": 0, "too_close_to_tell": 1}, "mean_difference": 33.3, "mean_absolute_difference_as_percent_of_the_mean_size": 5.4, "mean_absolute_difference_in_changes_between_members_as_percent_of_their_mean_size": 25.0}, "optB88-vdW against rev-vdW-DF2": {"on_each_member's_sign": {"agree": 3, "disagree": 0}, "on_each_pair's_order": {"agree": 2, "disagree": 0, "too_close_to_tell": 1}, "mean_difference": -16.7, "mean_absolute_difference_as_percent_of_the_mean_size": 2.7, "mean_absolute_difference_in_changes_between_members_as_percent_of_their_mean_size": 25.0}}}, {"quantity": "the lowest temperature at which one dose of the precursor by itself leaves a C atom a nm² in broken ligands, in K", "methods_and_checks": ["Our own mean-field simulations of thermal ALD on one face of the film, every 25 °C from 50 to 650 °C, with rate constants from plane-wave DFT: rev-vdW-DF2's structures and vibrations, and each functional's single points. Doses are 10 Pa of the precursor for 2 s and 100 Pa of each co-reactant for 10 s. optB88-vdW is close kin to rev-vdW-DF2, and RPBE has no dispersion, which can give a molecule a false barrier to landing. The model has only the film's own surface and buries free carbon only where a quantity says so, so it can miss the decomposition that ends a real window. It assumes that by-products never return, so that an uphill cycle can run, that a dose of Si or B limits itself, and that just one layer of a compound film can react in a cycle, and mixes freely. It also assumes that H and a co-reactant's own species don't crowd the precursor's, though in DFT's layers they do. Many windows rest on that, so a note gives rev-vdW-DF2's value with shared crowding where it differs. Each cycle has its own list of steps, whose choice can change a carbon-bearing precursor's growth hundreds of times, and decide whether there is any. A full layer can jam, since a step's products need their whole size in it, which can give a false lack of growth. Growth can be very sensitive to those sizes: making one residue 7% smaller cut one cycle's a hundredfold, and giving fragments that differ only in H their own sizes, in place of one, moved some onsets by over 200 K, in several functionals alike. Growth counts as the film's where it's near its composition, the precursor doesn't go on depositing with its residues, and no one foreign solid stays favoured, with over one atom a nm² of its foreign elements on the face, through all the doses (in unlimited growth, the precursor's) of the last cycle, or of most of the last ones where they swing. One usually is after some dose, so a real film may be impure. Growth doesn't count as self-limited where a longer dose of the precursor, or of a co-reactant with Al or Zn, was found to raise the deposit steeply, to several layers. All four functionals put every checked deposition from a halide, a carbonyl or RuO4 too far uphill, by about half of its enthalpy's mean size, so a lack of growth, or etching, may be false even where they agree. This model missed our pass mark against published processes (70% of each outcome right, and temperatures within 50 K, better than guessing their median and 75% in order). So did an earlier version, whose cases guided its changes. It ran at its own doses, on flat faces, and is fitted to no case, but wasn't built blind to any. Growth counted, self-limited or not, at any temperature that the paper tried, unless one foreign solid stayed favoured. The figures are rev-vdW-DF2's. Its new cases are too few for a pass. Of 6 processes that grew the metal, it grew it in 3, but all of those are just old cases with one more dose. In 6 that grew an oxide or a nitride, it grew no metal, but nothing else either. For 7 precursors, its temperatures of decomposition were a mean 219 K from the published ones (42% of the absolute temperature; +162 K with its sign), or 120 K (23%; +40 K) if their carbon can become graphite, against 85 K for guessing their median. Many of the published ones are only upper bounds, and one is disputed. On the old cases, which are no test of the changes, it grew the metal in 19 of the 24 that did (RPBE in 4, and rev-vdW-DF2 in 2 if every adsorbate crowds every other), and wrongly in 3 of the 11 that didn't. It was off by 78 K (16%; +58 K) in 18 lowest reported temperatures of growth, against 47 K for guessing, and by 267 K (50%; +255 K) in 8 of decomposition, or 126 K (24%; +37 K) with graphite, against 86 K. Temperatures outside 50 to 650 °C count as those ends, and without graphite 9 of the 15 precursors didn't decompose below 650 °C. Most of the processes that grew the metal burn the ligands of Ru, Rh or Ir, and none confirms the model's growth from a chloride, or of a silicide or an aluminide. The model also missed our pass mark on published processes for Co, Cu, Ni, Pt, W and four nitrides, with no silicide or aluminide among them. They were listed beforehand, but the model was then changed after runs on closely related cycles, and a few weren't calculated. In rev-vdW-DF2 it grew the metal in 13 of 15 that did (7 if every adsorbate crowds every other, and 4 in RPBE), though two of those were only a Cu precursor's own decomposition. The count stayed at 13 until more of nitrogen's steps were added, which made it 14, but that came after these results had been seen, so the gain is no test. It grew the metal in just 2 of 12 more that had been set aside as poorer tests. It grew a conducting nitride in 2 of 10 that did, and only from 450 °C. Of 28 that gave an oxide, another nitride or nothing, it wrongly grew the conductor in 11 (4 with that crowding), and nothing in 14. With O₂ or O₃ as the only co-reactant, all 12 processes of Co, Cu, Ni and W really gave oxides, but it gave the metal in 7. It was off by a mean 122 K (23% of the absolute temperature; +89 K with its sign) in 11 lowest reported temperatures of growth, most of all on the nitrides, against 79 K for guessing their median. In 11 temperatures of decomposition, many only bounds and none on Cu or Ni, it was off by 264 K (51%; +264 K), or 135 K (26%; +84 K) with graphite, against 66 K. Those figures count as 650 °C the 2 that didn't grow below that, and the 7 that didn't decompose (1 with graphite)."], "members": [{"member": "Ru(0001)", "note": "None up to 923 K in RPBE. Perhaps lower in rev-vdW-DF2, r²SCAN+rVV10 and optB88-vdW. The precursor's carbon has no sink in the model's main runs, so any that stays shuts the face, and limits the growth by assumption. A lack of deposition by the precursor alone, or a window's upper end, is therefore no sign that it's stable. In the other limit, if its carbon can also become graphite with no barrier, which may be too easy, the precursor alone first goes on depositing at 175 °C in rev-vdW-DF2. Only bare C atoms and chains become graphite, so any other fragments can jam the face, and delay that by over 100 K.", "rev-vdW-DF2": 323.0, "r²SCAN+rVV10": 323.0, "optB88-vdW": 323.0}, {"member": "Ru(10-11)", "note": "Perhaps lower in rev-vdW-DF2, r²SCAN+rVV10, optB88-vdW and RPBE. As the precursor lands, a ligand already lets go of much of its hold on the metal, so its binding includes that, and its first barriers aren't those of the whole molecule. Whether a search finds such a form is partly chance, and can make similar precursors' binding differ by over 2 eV. The precursor's carbon has no sink in the model's main runs, so any that stays shuts the face, and limits the growth by assumption. A lack of deposition by the precursor alone, or a window's upper end, is therefore no sign that it's stable. In the other limit, if its carbon can also become graphite with no barrier, which may be too easy, the precursor alone first goes on depositing at 175 °C in rev-vdW-DF2. Only bare C atoms and chains become graphite, so any other fragments can jam the face, and delay that by over 100 K.", "rev-vdW-DF2": 323.0, "r²SCAN+rVV10": 323.0, "optB88-vdW": 323.0, "RPBE": 323.0}, {"member": "Ru(10-15)", "note": "Perhaps lower in rev-vdW-DF2, r²SCAN+rVV10, optB88-vdW and RPBE. In the model all sites are alike, and each fragment and top has the best place that was found, so on this face every site can act as the step's edge, and the terraces have no paths of their own. As the precursor lands, a ligand already lets go of much of its hold on the metal, so its binding includes that, and its first barriers aren't those of the whole molecule. Whether a search finds such a form is partly chance, and can make similar precursors' binding differ by over 2 eV. The precursor's carbon has no sink in the model's main runs, so any that stays shuts the face, and limits the growth by assumption. A lack of deposition by the precursor alone, or a window's upper end, is therefore no sign that it's stable. In the other limit, if its carbon can also become graphite with no barrier, which may be too easy, the precursor alone first goes on depositing at 250 °C in rev-vdW-DF2. Only bare C atoms and chains become graphite, so any other fragments can jam the face, and delay that by over 100 K.", "rev-vdW-DF2": 323.0, "r²SCAN+rVV10": 323.0, "optB88-vdW": 323.0, "RPBE": 323.0}], "agreement": {"margin": 25.0, "all methods but RPBE": {"on_each_member's_sign": {"agree": 3, "disagree": 0}, "on_each_pair's_order": {"agree": 0, "disagree": 0, "too_close_to_tell": 3}}, "all methods": {"on_each_member's_sign": {"agree": 3, "disagree": 0}, "on_each_pair's_order": {"agree": 0, "disagree": 0, "too_close_to_tell": 3}}, "r²SCAN+rVV10 against rev-vdW-DF2": {"on_each_member's_sign": {"agree": 3, "disagree": 0}, "on_each_pair's_order": {"agree": 0, "disagree": 0, "too_close_to_tell": 3}, "mean_difference": 0.0, "mean_absolute_difference_as_percent_of_the_mean_size": 0.0, "mean_absolute_difference_in_changes_between_members_as_percent_of_their_mean_size": null}, "optB88-vdW against rev-vdW-DF2": {"on_each_member's_sign": {"agree": 3, "disagree": 0}, "on_each_pair's_order": {"agree": 0, "disagree": 0, "too_close_to_tell": 3}, "mean_difference": 0.0, "mean_absolute_difference_as_percent_of_the_mean_size": 0.0, "mean_absolute_difference_in_changes_between_members_as_percent_of_their_mean_size": null}, "RPBE against rev-vdW-DF2": {"on_each_member's_sign": {"agree": 2, "disagree": 0}, "on_each_pair's_order": {"agree": 0, "disagree": 0, "too_close_to_tell": 1}, "mean_difference": 0.0, "mean_absolute_difference_as_percent_of_the_mean_size": 0.0, "mean_absolute_difference_in_changes_between_members_as_percent_of_their_mean_size": null}}}, {"quantity": "the lowest temperature at which the precursor by itself goes on depositing if its carbon can also become graphite with no barrier, in K", "methods_and_checks": ["Our own mean-field simulations of thermal ALD on one face of the film, every 25 °C from 50 to 650 °C, with rate constants from plane-wave DFT: rev-vdW-DF2's structures and vibrations, and each functional's single points. Doses are 10 Pa of the precursor for 2 s and 100 Pa of each co-reactant for 10 s. optB88-vdW is close kin to rev-vdW-DF2, and RPBE has no dispersion, which can give a molecule a false barrier to landing. The model has only the film's own surface and buries free carbon only where a quantity says so, so it can miss the decomposition that ends a real window. It assumes that by-products never return, so that an uphill cycle can run, that a dose of Si or B limits itself, and that just one layer of a compound film can react in a cycle, and mixes freely. It also assumes that H and a co-reactant's own species don't crowd the precursor's, though in DFT's layers they do. Many windows rest on that, so a note gives rev-vdW-DF2's value with shared crowding where it differs. Each cycle has its own list of steps, whose choice can change a carbon-bearing precursor's growth hundreds of times, and decide whether there is any. A full layer can jam, since a step's products need their whole size in it, which can give a false lack of growth. Growth can be very sensitive to those sizes: making one residue 7% smaller cut one cycle's a hundredfold, and giving fragments that differ only in H their own sizes, in place of one, moved some onsets by over 200 K, in several functionals alike. Growth counts as the film's where it's near its composition, the precursor doesn't go on depositing with its residues, and no one foreign solid stays favoured, with over one atom a nm² of its foreign elements on the face, through all the doses (in unlimited growth, the precursor's) of the last cycle, or of most of the last ones where they swing. One usually is after some dose, so a real film may be impure. Growth doesn't count as self-limited where a longer dose of the precursor, or of a co-reactant with Al or Zn, was found to raise the deposit steeply, to several layers. All four functionals put every checked deposition from a halide, a carbonyl or RuO4 too far uphill, by about half of its enthalpy's mean size, so a lack of growth, or etching, may be false even where they agree. This model missed our pass mark against published processes (70% of each outcome right, and temperatures within 50 K, better than guessing their median and 75% in order). So did an earlier version, whose cases guided its changes. It ran at its own doses, on flat faces, and is fitted to no case, but wasn't built blind to any. Growth counted, self-limited or not, at any temperature that the paper tried, unless one foreign solid stayed favoured. The figures are rev-vdW-DF2's. Its new cases are too few for a pass. Of 6 processes that grew the metal, it grew it in 3, but all of those are just old cases with one more dose. In 6 that grew an oxide or a nitride, it grew no metal, but nothing else either. For 7 precursors, its temperatures of decomposition were a mean 219 K from the published ones (42% of the absolute temperature; +162 K with its sign), or 120 K (23%; +40 K) if their carbon can become graphite, against 85 K for guessing their median. Many of the published ones are only upper bounds, and one is disputed. On the old cases, which are no test of the changes, it grew the metal in 19 of the 24 that did (RPBE in 4, and rev-vdW-DF2 in 2 if every adsorbate crowds every other), and wrongly in 3 of the 11 that didn't. It was off by 78 K (16%; +58 K) in 18 lowest reported temperatures of growth, against 47 K for guessing, and by 267 K (50%; +255 K) in 8 of decomposition, or 126 K (24%; +37 K) with graphite, against 86 K. Temperatures outside 50 to 650 °C count as those ends, and without graphite 9 of the 15 precursors didn't decompose below 650 °C. Most of the processes that grew the metal burn the ligands of Ru, Rh or Ir, and none confirms the model's growth from a chloride, or of a silicide or an aluminide. The model also missed our pass mark on published processes for Co, Cu, Ni, Pt, W and four nitrides, with no silicide or aluminide among them. They were listed beforehand, but the model was then changed after runs on closely related cycles, and a few weren't calculated. In rev-vdW-DF2 it grew the metal in 13 of 15 that did (7 if every adsorbate crowds every other, and 4 in RPBE), though two of those were only a Cu precursor's own decomposition. The count stayed at 13 until more of nitrogen's steps were added, which made it 14, but that came after these results had been seen, so the gain is no test. It grew the metal in just 2 of 12 more that had been set aside as poorer tests. It grew a conducting nitride in 2 of 10 that did, and only from 450 °C. Of 28 that gave an oxide, another nitride or nothing, it wrongly grew the conductor in 11 (4 with that crowding), and nothing in 14. With O₂ or O₃ as the only co-reactant, all 12 processes of Co, Cu, Ni and W really gave oxides, but it gave the metal in 7. It was off by a mean 122 K (23% of the absolute temperature; +89 K with its sign) in 11 lowest reported temperatures of growth, most of all on the nitrides, against 79 K for guessing their median. In 11 temperatures of decomposition, many only bounds and none on Cu or Ni, it was off by 264 K (51%; +264 K), or 135 K (26%; +84 K) with graphite, against 66 K. Those figures count as 650 °C the 2 that didn't grow below that, and the 7 that didn't decompose (1 with graphite)."], "members": [{"member": "Ru(0001)", "note": "No temperature can be given in RPBE. The precursor's carbon has no sink in the model's main runs, so any that stays shuts the face, and limits the growth by assumption. A lack of deposition by the precursor alone, or a window's upper end, is therefore no sign that it's stable. In the other limit, if its carbon can also become graphite with no barrier, which may be too easy, the precursor alone first goes on depositing at 175 °C in rev-vdW-DF2. Only bare C atoms and chains become graphite, so any other fragments can jam the face, and delay that by over 100 K.", "rev-vdW-DF2": 448.0, "r²SCAN+rVV10": 498.0, "optB88-vdW": 448.0}, {"member": "Ru(10-11)", "note": "No temperature can be given in RPBE. As the precursor lands, a ligand already lets go of much of its hold on the metal, so its binding includes that, and its first barriers aren't those of the whole molecule. Whether a search finds such a form is partly chance, and can make similar precursors' binding differ by over 2 eV. The precursor's carbon has no sink in the model's main runs, so any that stays shuts the face, and limits the growth by assumption. A lack of deposition by the precursor alone, or a window's upper end, is therefore no sign that it's stable. In the other limit, if its carbon can also become graphite with no barrier, which may be too easy, the precursor alone first goes on depositing at 175 °C in rev-vdW-DF2. Only bare C atoms and chains become graphite, so any other fragments can jam the face, and delay that by over 100 K.", "rev-vdW-DF2": 448.0, "r²SCAN+rVV10": 473.0, "optB88-vdW": 448.0}, {"member": "Ru(10-15)", "note": "No temperature can be given in RPBE. With shared crowding, 548 K. In the model all sites are alike, and each fragment and top has the best place that was found, so on this face every site can act as the step's edge, and the terraces have no paths of their own. As the precursor lands, a ligand already lets go of much of its hold on the metal, so its binding includes that, and its first barriers aren't those of the whole molecule. Whether a search finds such a form is partly chance, and can make similar precursors' binding differ by over 2 eV. The precursor's carbon has no sink in the model's main runs, so any that stays shuts the face, and limits the growth by assumption. A lack of deposition by the precursor alone, or a window's upper end, is therefore no sign that it's stable. In the other limit, if its carbon can also become graphite with no barrier, which may be too easy, the precursor alone first goes on depositing at 250 °C in rev-vdW-DF2. Only bare C atoms and chains become graphite, so any other fragments can jam the face, and delay that by over 100 K.", "rev-vdW-DF2": 523.0, "r²SCAN+rVV10": 548.0, "optB88-vdW": 523.0}], "agreement": {"margin": 25.0, "all methods": {"on_each_member's_sign": {"agree": 3, "disagree": 0}, "on_each_pair's_order": {"agree": 2, "disagree": 0, "too_close_to_tell": 1}}, "r²SCAN+rVV10 against rev-vdW-DF2": {"on_each_member's_sign": {"agree": 3, "disagree": 0}, "on_each_pair's_order": {"agree": 2, "disagree": 0, "too_close_to_tell": 1}, "mean_difference": 33.3, "mean_absolute_difference_as_percent_of_the_mean_size": 7.0, "mean_absolute_difference_in_changes_between_members_as_percent_of_their_mean_size": 33.3}, "optB88-vdW against rev-vdW-DF2": {"on_each_member's_sign": {"agree": 3, "disagree": 0}, "on_each_pair's_order": {"agree": 2, "disagree": 0, "too_close_to_tell": 1}, "mean_difference": 0.0, "mean_absolute_difference_as_percent_of_the_mean_size": 0.0, "mean_absolute_difference_in_changes_between_members_as_percent_of_their_mean_size": 0.0}}}, {"quantity": "the width of the film's window of self-limited growth up to 400 °C, in K (25 for each temperature in it)", "methods_and_checks": ["Our own mean-field simulations of thermal ALD on one face of the film, every 25 °C from 50 to 650 °C, with rate constants from plane-wave DFT: rev-vdW-DF2's structures and vibrations, and each functional's single points. Doses are 10 Pa of the precursor for 2 s and 100 Pa of each co-reactant for 10 s. optB88-vdW is close kin to rev-vdW-DF2, and RPBE has no dispersion, which can give a molecule a false barrier to landing. The model has only the film's own surface and buries free carbon only where a quantity says so, so it can miss the decomposition that ends a real window. It assumes that by-products never return, so that an uphill cycle can run, that a dose of Si or B limits itself, and that just one layer of a compound film can react in a cycle, and mixes freely. It also assumes that H and a co-reactant's own species don't crowd the precursor's, though in DFT's layers they do. Many windows rest on that, so a note gives rev-vdW-DF2's value with shared crowding where it differs. Each cycle has its own list of steps, whose choice can change a carbon-bearing precursor's growth hundreds of times, and decide whether there is any. A full layer can jam, since a step's products need their whole size in it, which can give a false lack of growth. Growth can be very sensitive to those sizes: making one residue 7% smaller cut one cycle's a hundredfold, and giving fragments that differ only in H their own sizes, in place of one, moved some onsets by over 200 K, in several functionals alike. Growth counts as the film's where it's near its composition, the precursor doesn't go on depositing with its residues, and no one foreign solid stays favoured, with over one atom a nm² of its foreign elements on the face, through all the doses (in unlimited growth, the precursor's) of the last cycle, or of most of the last ones where they swing. One usually is after some dose, so a real film may be impure. Growth doesn't count as self-limited where a longer dose of the precursor, or of a co-reactant with Al or Zn, was found to raise the deposit steeply, to several layers. All four functionals put every checked deposition from a halide, a carbonyl or RuO4 too far uphill, by about half of its enthalpy's mean size, so a lack of growth, or etching, may be false even where they agree. This model missed our pass mark against published processes (70% of each outcome right, and temperatures within 50 K, better than guessing their median and 75% in order). So did an earlier version, whose cases guided its changes. It ran at its own doses, on flat faces, and is fitted to no case, but wasn't built blind to any. Growth counted, self-limited or not, at any temperature that the paper tried, unless one foreign solid stayed favoured. The figures are rev-vdW-DF2's. Its new cases are too few for a pass. Of 6 processes that grew the metal, it grew it in 3, but all of those are just old cases with one more dose. In 6 that grew an oxide or a nitride, it grew no metal, but nothing else either. For 7 precursors, its temperatures of decomposition were a mean 219 K from the published ones (42% of the absolute temperature; +162 K with its sign), or 120 K (23%; +40 K) if their carbon can become graphite, against 85 K for guessing their median. Many of the published ones are only upper bounds, and one is disputed. On the old cases, which are no test of the changes, it grew the metal in 19 of the 24 that did (RPBE in 4, and rev-vdW-DF2 in 2 if every adsorbate crowds every other), and wrongly in 3 of the 11 that didn't. It was off by 78 K (16%; +58 K) in 18 lowest reported temperatures of growth, against 47 K for guessing, and by 267 K (50%; +255 K) in 8 of decomposition, or 126 K (24%; +37 K) with graphite, against 86 K. Temperatures outside 50 to 650 °C count as those ends, and without graphite 9 of the 15 precursors didn't decompose below 650 °C. Most of the processes that grew the metal burn the ligands of Ru, Rh or Ir, and none confirms the model's growth from a chloride, or of a silicide or an aluminide. The model also missed our pass mark on published processes for Co, Cu, Ni, Pt, W and four nitrides, with no silicide or aluminide among them. They were listed beforehand, but the model was then changed after runs on closely related cycles, and a few weren't calculated. In rev-vdW-DF2 it grew the metal in 13 of 15 that did (7 if every adsorbate crowds every other, and 4 in RPBE), though two of those were only a Cu precursor's own decomposition. The count stayed at 13 until more of nitrogen's steps were added, which made it 14, but that came after these results had been seen, so the gain is no test. It grew the metal in just 2 of 12 more that had been set aside as poorer tests. It grew a conducting nitride in 2 of 10 that did, and only from 450 °C. Of 28 that gave an oxide, another nitride or nothing, it wrongly grew the conductor in 11 (4 with that crowding), and nothing in 14. With O₂ or O₃ as the only co-reactant, all 12 processes of Co, Cu, Ni and W really gave oxides, but it gave the metal in 7. It was off by a mean 122 K (23% of the absolute temperature; +89 K with its sign) in 11 lowest reported temperatures of growth, most of all on the nitrides, against 79 K for guessing their median. In 11 temperatures of decomposition, many only bounds and none on Cu or Ni, it was off by 264 K (51%; +264 K), or 135 K (26%; +84 K) with graphite, against 66 K. Those figures count as 650 °C the 2 that didn't grow below that, and the 7 that didn't decompose (1 with graphite)."], "members": [{"member": "Ru(0001)", "note": "With shared crowding, 0 K. The precursor's own deposition leaves 0 K of rev-vdW-DF2's window if its carbon can also become graphite with no barrier. At 350 °C rev-vdW-DF2 favours solid C after Ru(acac)3, by 0.81 eV an atom. The model keeps such atoms on top, for another dose to remove, so a real film may be less pure, or that solid. The precursor's carbon has no sink in the model's main runs, so any that stays shuts the face, and limits the growth by assumption. A lack of deposition by the precursor alone, or a window's upper end, is therefore no sign that it's stable. In the other limit, if its carbon can also become graphite with no barrier, which may be too easy, the precursor alone first goes on depositing at 175 °C in rev-vdW-DF2. Only bare C atoms and chains become graphite, so any other fragments can jam the face, and delay that by over 100 K.", "rev-vdW-DF2": 125.0, "r²SCAN+rVV10": 75.0, "optB88-vdW": 150.0, "RPBE": 0.0}, {"member": "Ru(10-11)", "note": "With shared crowding, 0 K. The precursor's own deposition leaves 0 K of rev-vdW-DF2's window if its carbon can also become graphite with no barrier. At 375 °C rev-vdW-DF2 favours solid C after Ru(acac)3, by 0.62 eV an atom. The model keeps such atoms on top, for another dose to remove, so a real film may be less pure, or that solid. As the precursor lands, a ligand already lets go of much of its hold on the metal, so its binding includes that, and its first barriers aren't those of the whole molecule. Whether a search finds such a form is partly chance, and can make similar precursors' binding differ by over 2 eV. The precursor's carbon has no sink in the model's main runs, so any that stays shuts the face, and limits the growth by assumption. A lack of deposition by the precursor alone, or a window's upper end, is therefore no sign that it's stable. In the other limit, if its carbon can also become graphite with no barrier, which may be too easy, the precursor alone first goes on depositing at 175 °C in rev-vdW-DF2. Only bare C atoms and chains become graphite, so any other fragments can jam the face, and delay that by over 100 K.", "rev-vdW-DF2": 100.0, "r²SCAN+rVV10": 75.0, "optB88-vdW": 100.0, "RPBE": 0.0}, {"member": "Ru(10-15)", "note": "With shared crowding, 0 K. The precursor's own deposition leaves 0 K of rev-vdW-DF2's window if its carbon can also become graphite with no barrier. At 400 °C rev-vdW-DF2 favours solid C after Ru(acac)3, by 0.40 eV an atom. The model keeps such atoms on top, for another dose to remove, so a real film may be less pure, or that solid. In the model all sites are alike, and each fragment and top has the best place that was found, so on this face every site can act as the step's edge, and the terraces have no paths of their own. As the precursor lands, a ligand already lets go of much of its hold on the metal, so its binding includes that, and its first barriers aren't those of the whole molecule. Whether a search finds such a form is partly chance, and can make similar precursors' binding differ by over 2 eV. The precursor's carbon has no sink in the model's main runs, so any that stays shuts the face, and limits the growth by assumption. A lack of deposition by the precursor alone, or a window's upper end, is therefore no sign that it's stable. In the other limit, if its carbon can also become graphite with no barrier, which may be too easy, the precursor alone first goes on depositing at 250 °C in rev-vdW-DF2. Only bare C atoms and chains become graphite, so any other fragments can jam the face, and delay that by over 100 K.", "rev-vdW-DF2": 25.0, "r²SCAN+rVV10": 0.0, "optB88-vdW": 50.0, "RPBE": 25.0}], "agreement": {"margin": 25.0, "all methods but RPBE": {"on_each_member's_sign": {"agree": 2, "disagree": 0, "too_close_to_tell": 1}, "on_each_pair's_order": {"agree": 2, "disagree": 0, "too_close_to_tell": 1}}, "all methods": {"on_each_member's_sign": {"agree": 0, "disagree": 0, "too_close_to_tell": 3}, "on_each_pair's_order": {"agree": 0, "disagree": 0, "too_close_to_tell": 3}}, "r²SCAN+rVV10 against rev-vdW-DF2": {"on_each_member's_sign": {"agree": 2, "disagree": 0, "too_close_to_tell": 1}, "on_each_pair's_order": {"agree": 2, "disagree": 0, "too_close_to_tell": 1}, "mean_difference": -33.3, "mean_absolute_difference_as_percent_of_the_mean_size": 40.0, "mean_absolute_difference_in_changes_between_members_as_percent_of_their_mean_size": 25.0}, "optB88-vdW against rev-vdW-DF2": {"on_each_member's_sign": {"agree": 2, "disagree": 0, "too_close_to_tell": 1}, "on_each_pair's_order": {"agree": 2, "disagree": 0, "too_close_to_tell": 1}, "mean_difference": 16.7, "mean_absolute_difference_as_percent_of_the_mean_size": 20.0, "mean_absolute_difference_in_changes_between_members_as_percent_of_their_mean_size": 25.0}, "RPBE against rev-vdW-DF2": {"on_each_member's_sign": {"agree": 0, "disagree": 0, "too_close_to_tell": 3}, "on_each_pair's_order": {"agree": 0, "disagree": 0, "too_close_to_tell": 3}, "mean_difference": -75.0, "mean_absolute_difference_as_percent_of_the_mean_size": 90.0, "mean_absolute_difference_in_changes_between_members_as_percent_of_their_mean_size": 125.0}}}]}